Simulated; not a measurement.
{"material": "amorphous Sb₁₆S₆₆.₄Se₁₇.₆", "family": "chalcogenide glasses", "design": {"Ge": 0, "As": 0, "Sb": 16, "Si": 0, "Ga": 0, "chalcogens": {"S": 79, "Se": 21}}, "nominal_atomic_percent": {"Sb": 16, "S": 66.36, "Se": 17.64}, "method": "One small cell of this glass. Two learned potentials were used, both NEPs fitted to r²SCAN-D3. The second is the first, fitted further with 1,739 structures of Sb with S, Se or Te. The second quenched this cell from the melt, at the density of its own larger glasses. The first's quench, which is also among the runs, only gave the glass's own record its density. r²SCAN-D3 in the DFT code relaxed the atoms without spin, with the volume held, and HSE06 was run on the result. A gap lies between a cell's highest filled and lowest empty levels at Γ. The gap without tail states leaves about four orbitals per hundred atoms out of each band. The formation energy is from the elements' crystals, with no correction. The quench is many orders of magnitude faster than any real melt's, and the glass has no hydrogen or pores, so a deposited film may be denser or lighter. This composition may crystallise or unmix when it is really melted. The potentials' structures are approximate, which can leave the gaps a little too narrow, and the second's haven't been compared with measurements. No glass with Sb and without Ge was compared with measurements.", "check_against_measurements": "None of these values has been checked against measurements.", "atoms_in_the_cell": {"S": 52, "Sb": 12, "Se": 14}, "shows_crystalline_order": false, "formation_energy_ev_per_atom": -0.013, "r2scan_gap_ev": null, "r2scan_gap_without_tail_states_ev": 1.904, "hse06_gap_ev": null, "hse06_gap_without_tail_states_ev": 2.503, "relaxation": {"converged": true, "largest_force_left_ev_per_angstrom": 0.058}, "structure_from_the_learned_potential": {"cubic_cell_side_angstrom": 13.119, "positions_angstrom": {"S": [[8.751, 10.843, 0.728], [12.029, 11.429, 8.636], [3.422, 2.113, 4.054], [6.238, 3.475, 10.808], [10.494, 11.774, 0.187], [8.522, 9.898, 10.654], [0.126, 10.227, 1.748], [6.19, 5.87, 8.667], [1.236, 12.362, 12.742], [5.194, 12.723, 2.404], [7.681, 11.24, 6.494], [3.2, 5.378, 7.499], [6.033, 1.784, 11.879], [11.229, 11.719, 3.921], [3.312, 9.661, 8.175], [10.214, 0.654, 0.347], [5.077, 4.574, 7.496], [9.069, 9.997, 7.445], [12.116, 12.929, 5.275], [8.723, 3.365, 7.977], [11.937, 3.482, 9.315], [1.301, 2.739, 1.305], [4.715, 9.248, 9.748], [0.814, 7.271, 5.686], [11.679, 4.841, 6.236], [2.823, 5.338, 3.782], [11.849, 13.103, 9.731], [7.537, 10.821, 12.195], [9.781, 8.787, 5.989], [4.067, 9.523, 2.65], [9.443, 1.382, 11.611], [1.74, 4.412, 11.311], [4.403, 10.547, 6.67], [12.638, 10.2, 3.659], [4.02, 1.625, 12.343], [7.731, 7.524, 1.993], [1.443, 11.851, 1.583], [6.012, 12.516, 9.114], [12.192, 9.912, 10.057], [0.874, 6.416, 1.048], [3.022, 8.844, 12.507], [9.739, 0.01, 10.17], [8.051, 0.422, 3.795], [4.305, 3.943, 4.159], [10.461, 7.717, 12.824], [7.437, 12.889, 7.701], [7.006, 0.503, 2.064], [3.649, 7.895, 10.815], [8.54, 3.815, 4.33], [3.515, 12.352, 6.289], [11.609, 4.15, 12.788], [6.675, 7.43, 7.409]], "Sb": [[3.554, 12.332, 11.748], [12.234, 4.69, 3.838], [2.609, 4.707, 0.62], [10.95, 2.683, 7.169], [4.124, 0.743, 8.186], [3.267, 7.026, 5.617], [0.273, 2.512, 12.18], [9.66, 6.054, 1.38], [12.919, 6.087, 11.981], [8.901, 6.541, 6.69], [8.515, 7.523, 11.285], [9.713, 4.197, 10.08]], "Se": [[10.019, 6.761, 9.185], [1.759, 2.105, 5.514], [7.354, 2.11, 5.06], [5.876, 5.18, 12.296], [4.871, 8.928, 0.653], [0.299, 8.394, 8.992], [5.643, 10.788, 3.465], [6.612, 4.179, 1.213], [10.977, 6.938, 3.409], [0.212, 1.168, 3.962], [10.263, 3.052, 3.15], [2.198, 12.976, 9.64], [0.335, 9.138, 6.771], [6.247, 6.055, 2.632]]}}, "structure_relaxed_by_dft": {"cubic_cell_side_angstrom": 13.119, "positions_angstrom": {"S": [[8.646, 11.07, 0.733], [11.278, 11.442, 7.368], [1.776, 2.126, 4.853], [6.435, 2.29, 11.703], [10.312, 12.21, 0.244], [8.864, 9.385, 10.929], [0.036, 10.327, 0.825], [6.524, 5.692, 9.12], [0.99, 12.478, 11.73], [4.817, 0.342, 3.298], [7.482, 11.607, 5.813], [3.467, 5.283, 7.782], [6.093, 0.579, 12.845], [11.537, 11.139, 3.659], [3.899, 9.086, 8.123], [9.84, 0.984, 12.92], [5.253, 4.356, 8.209], [7.179, 9.566, 5.783], [12.426, 12.866, 4.275], [9.286, 3.529, 7.747], [12.202, 3.223, 9.563], [1.816, 3.093, 1.377], [5.208, 9.136, 9.826], [1.573, 7.277, 5.387], [12.575, 4.867, 6.544], [3.19, 5.075, 3.976], [11.84, 12.656, 8.892], [7.663, 10.555, 12.108], [8.995, 8.678, 5.362], [3.499, 10.08, 2.677], [9.233, 0.809, 10.776], [1.864, 4.895, 11.511], [4.364, 10.52, 6.778], [13.111, 10.047, 2.814], [4.132, 0.083, 13.082], [7.788, 7.626, 1.887], [1.002, 12.241, 0.62], [6.11, 12.658, 8.813], [11.467, 9.507, 8.088], [0.811, 6.713, 1.402], [2.804, 9.157, 12.202], [10.122, 12.299, 10.131], [7.288, 1.758, 4.954], [3.541, 3.107, 4.457], [10.627, 7.57, 0.404], [7.796, 12.454, 7.652], [6.722, 1.05, 3.088], [4.034, 8.0, 11.029], [8.594, 5.016, 4.636], [3.016, 12.066, 6.956], [11.71, 4.254, 12.916], [7.06, 7.013, 7.639]], "Sb": [[3.397, 12.241, 10.908], [12.712, 4.669, 4.112], [2.709, 5.275, 0.758], [11.675, 2.688, 7.186], [4.326, 0.966, 7.599], [3.945, 6.695, 5.788], [0.625, 2.906, 12.339], [9.562, 5.905, 2.144], [12.721, 6.45, 12.401], [9.313, 6.503, 6.654], [8.847, 7.092, 11.799], [9.921, 3.941, 10.065]], "Se": [[10.446, 6.55, 9.842], [1.566, 1.878, 7.038], [6.712, 3.902, 4.977], [5.416, 4.039, 12.512], [4.159, 8.917, 0.928], [0.522, 9.225, 8.282], [5.144, 11.216, 3.558], [6.289, 4.204, 1.678], [11.172, 6.854, 3.909], [12.118, 1.264, 2.663], [10.778, 2.871, 3.757], [3.242, 1.472, 9.902], [1.149, 9.322, 6.021], [6.006, 6.39, 2.4]]}}, "notes_on_the_results": {"why_null": "Values of r2scan_gap_ev and hse06_gap_ev that aren't known to be sound are left out."}, "run_times": ["the first learned potential's quench at 0.5 K/ps in LAMMPS, 4 melts to a run, 4 runs (399 to 401 atoms): 6,089 to 9,739 s each on 4 vCPUs (AMD EPYC).", "the second learned potential's quench at 0.5 K/ps in LAMMPS, 16 melts to a run: 6,458 s on 16 vCPUs (AMD EPYC).", "the second learned potential's quench of small cells in LAMMPS, 6 cells to a run: 127 s on 8 vCPUs (AMD EPYC).", "r²SCAN-D3 relaxation of the atoms in the DFT code, 6 cells to a run: 786 s on 16 vCPUs (Intel Xeon).", "HSE06 single point, 6 cells to a run: 286 s on 16 vCPUs (Intel Xeon).", "r²SCAN-D3 single point, 6 cells to a run: 84 s on 16 vCPUs (Intel Xeon)."]}